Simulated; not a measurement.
{"film": "amorphous In–Ga oxide (In:Ga = 3:1)", "defect": "one Cl in place of an O", "series": "Cl atoms in place of O in amorphous In–Ga oxide (In:Ga = 3:1), from site to site", "method": "Plane-wave PAW DFT in our DFT code, at the one k-point (¼, ¼, ¼) and at the film's own fixed lattice. r²SCAN found the structures, with the middle of a smooth cutoff at 330 eV in the searches and then at 540 eV. HSE06, DD-PBE0 and HISS are single points at those structures, at 510 eV. DD-PBE0 has 1/ε∞ = 0.255 of exact exchange, by the film's calculated ε∞, and HISS is a double range-separated hybrid. An even number of electrons was relaxed without spin, and then tested for a lower magnetic state in r²SCAN, but not in the hybrids. \"HSE06, relaxed\" is no single point, but has each structure converged again in HSE06. At each charge DFT relaxed starting structures about the site. Where a first round of those gave a form of the wanted sort, with an even number of electrons, a learned potential proposed more. The lowest form of that sort was taken, which needn't be the lowest in the cell. Where hops were searched, it then settled, step by step, into any lower minimum that it reaches with its charge kept, either over less than 0.2 eV or, if that minimum is no hop away, by a way no higher than its lowest hop. The film wasn't annealed about it. At +1 it's the ion Cl⁻ at the chosen O's site, or within 2.5 Å of it. At −1, r²SCAN searched for a form that traps two further electrons on metals, of which one lies within 4.2 Å of that site or of the ion. Where there is none, or the level (+1/−1) lies over the conduction edge, it's a shallow donor as far as this search shows, and any such trap is at most metastable. Its starts had the ion at or beside its site, so that form and level are for an ion that has had no time to diffuse away. Parting into a neutral vacancy and a distant ion is often lower, and is estimated apart, where both were calculated. That adds the vacancy's formation energy to that of the added ion that is its cell's lowest in r²SCAN, with no interaction or barrier. Charge 0 wasn't searched, since all three traps of one electron that we tested gave it to the band in a larger cell. A hop moves the defect by over 1.5 Å, or changes which anions are bonded to each other. It keeps its charge all the way, and in r²SCAN has a barrier back of at least 0.15 eV. Ways on which the charge leaves for a band weren't aimed at, and don't count. A move of under 2.5 Å counts only if the ion both loses a metal and gains one. Changing places with an O was hardly searched. A hop may only cross the void that it's in, and leaving that can take several times as much, so the lowest doesn't show how mobile it is. Its hops were aimed at places between the film's atoms. Most leave its own site vacant, though an O may move in. Those by way of a second vacancy, which may be far lower, weren't searched. A hop's barrier is r²SCAN's highest saddle over the start, with no zero-point energy or correction for images. Where it has several, those within 0.1 eV of that one were tested too, and some lower ones, as where its prefactor is large. Its rate adds the waiting time over any of them that lengthens the wait by a quarter or more in some method. An untested one may still be the slowest. A rate is along that one way, and counts no time in any minimum but the start. A hop's end may fall further. A single hop may be undone, so these aren't the activation energies of diffusion. Climbing-image nudged elastic bands (NEBs) ran towards the likeliest neighbouring minima. A saddle was sought at each hump, and any that converged was relaxed down both sides, until saddles, or NEBs with no hump, joined the two ends, or a few rounds had run. The lowest hops found are given, with each sort of end in turn. Rates are from harmonic transition-state theory with quantum modes and no thermal expansion, times Skodje and Truhlar's tunnelling factor for a parabolic barrier. A prefactor is one saddle's rate divided by exp(−barrier/kT), so it includes the zero-point energy, which the barrier leaves out. Every method's rate has r²SCAN's prefactor, in which any other mode within 15 cm⁻¹ of zero counts as 15. The modes are the whole cell's, at the lower cutoff. Structures and charges are r²SCAN's. A way that was still unjoined after a few rounds of NEBs was dropped, unless those put it under every joined hop, in which case more were run. In, Ga and Zn count as bonded to O, F or N within 2.65, 2.35 and 2.5 Å, and to Cl within 0.35 more. Two anions are bonded within 2.1 Å, or 2.3 with Cl. A metal's count of O leaves out an added O₂. Its bond to O is broken or made if it passes that length by 0.15 Å on both sides.", "film's_making": "The film is modelled by 8 cubic, periodic and stoichiometric cells of 180 atoms, with no surface and no hydrogen of their own. A learned potential cooled each from a melt, at 10 K/ps from 1,900 to 700 K, at no pressure. r²SCAN relaxed the cells to zero pressure, though a cube keeps a shear stress of about 1 GPa, and aged them: it put a vacancy (neutral, and +2) or a proton at each O, or a hydride beside each metal atom, relaxed, undid that and relaxed again, and kept any form that was over 0.04 eV lower with no O–O or metal–metal bond. A wider search can still find lower ones. A sputtered or ALD film isn't made so, and its structure may differ.", "known_errors": "At 14 sites of seven such defects in two compositions, r²SCAN's search was repeated with about twice the starts and paths. Two, of F and Cl in an O's place, found lower starts and hadn't ended. Of the others' 14 lowest barriers, eight stayed within 0.05 eV, and six fell, by 3 to 23%, so a lower hop is often missed. Converged again in cells four times as large, in r²SCAN at the lower cutoff, 13 barriers moved by 0.06 eV (root mean square; 4% of their mean), and one of them by about 20%. Another, which moves 26 atoms, didn't converge there. At the same structures, 94 r²SCAN barriers, none of them O₂'s, differed in VASP by 0.05 eV (root mean square; 4% of their mean), and the oxide ion's by 9%. Against the RPA at the same structures, 131 barriers of F, Cl, N₂ and the oxide ion differed by 8% in r²SCAN, 4% in HSE06, 5% in DD-PBE0 and 14% in HISS (root mean squares, over their mean of 1.3 eV). These defects' prefactors weren't tested, and nor was the harmonic approximation.", "lab_check": "We know of no measured barrier or rate that is surely this defect's, so these values are unchecked.", "cell": {"atoms": "In54 Ga18 O108", "side_Å": 13.26, "film's_density_g/cm³": 6.51}, "site": "cell 4, site 170 (In3), an O that was chosen at random, apart from its cell's others", "charges": [{"charge": "+1", "start": {"it_is": "a chloride ion", "its_anions": [{"atom": "Cl", "its_metals_(and_how_many_O_each_has)": "In at 2.55 Å (4 O), In at 2.56 Å (5 O), In at 2.58 Å (5 O)", "Bader_charge_e": -0.64}]}, "search": "18 relaxations at neighbouring places, 14 NEBs and 9 saddles, some of which may be the same", "hops": [{"hop": "Cl moves to another place", "its_move_Å": 2.28, "its_metals": {"kept": "In2", "lost": "In", "gained": "In2"}, "from_its_site_at_the_start_and_the_end_Å": [0.6, 1.8], "an_O_ends_within_1_Å_of_where_it_was": false, "saddles_on_the_way": 1, "film's_change": {"furthest_move": "Cl by 2.28 Å", "move_over_0.5_Å": "1 Cl and 4 O", "bonds_broken": "3 In–O", "bonds_made": "3 In–O"}, "saddle": {"its_unstable_mode_moves_most": "Cl", "its_anions": [{"atom": "Cl", "its_metals_(and_how_many_O_each_has)": "In at 2.47 Å (4 O), In at 2.53 Å (4 O), In at 2.57 Å (5 O)", "Bader_charge_e": -0.65}], "atoms_within_3.5_Å_of_the_moving_Cl_xyz": "Cl 0.00 0.00 0.00; In -1.34 2.02 0.45; In 2.09 -1.32 -0.53; In -0.84 -0.83 2.29; O -2.39 0.50 1.43; O 2.46 0.51 -1.52; O 0.31 2.85 -0.74; O 1.37 -2.50 0.94; O -1.70 -2.36 0.90; O 0.91 -1.85 -2.28; In -2.94 -1.16 -0.41; O -2.48 -0.10 -2.08; In 1.14 1.98 -2.49; In -0.88 -0.58 -3.27", "imaginary_wavenumber_cm⁻¹": 59}, "end": {"it_is": "a chloride ion", "its_anions": [{"atom": "Cl", "its_metals_(and_how_many_O_each_has)": "In at 2.54 Å (4 O), In at 2.71 Å (4 O), In at 2.78 Å (4 O), In at 2.78 Å (4 O)", "Bader_charge_e": -0.68}]}, "end_over_the_start_eV": {"r²SCAN": 1.13, "HSE06": 1.22, "DD-PBE0": 1.24, "HISS": 1.47, "HSE06, relaxed": 1.15}, "barrier_eV": {"r²SCAN": 1.31, "HSE06": 1.28, "DD-PBE0": 1.29, "HISS": 1.37, "HSE06, relaxed": 1.25}, "barrier's_range_across_methods": {"eV": 0.11, "percent_of_their_mean": 9}, "zero-point_change_eV": 0.0, "rates": {"100 °C": {"prefactor_THz": 9.2, "log10_of_the_rate_per_second": {"r²SCAN": -4.8, "HSE06": -4.3, "DD-PBE0": -4.5, "HISS": -5.5, "HSE06, relaxed": -3.9}, "range_in_decades": 1.5}, "250 °C": {"prefactor_THz": 10.0, "log10_of_the_rate_per_second": {"r²SCAN": 0.4, "HSE06": 0.7, "DD-PBE0": 0.6, "HISS": -0.1, "HSE06, relaxed": 0.9}, "range_in_decades": 1.1}, "400 °C": {"prefactor_THz": 10.0, "log10_of_the_rate_per_second": {"r²SCAN": 3.2, "HSE06": 3.4, "DD-PBE0": 3.4, "HISS": 2.8, "HSE06, relaxed": 3.6}, "range_in_decades": 0.8}}, "notes": ["In HISS there is little or no barrier back, so the end wouldn't last."]}], "notes": ["r²SCAN's search also met a minimum 0.68 eV under the start, with the defect 2.9 Å away and 5 of the atoms moved by over 0.5 Å."]}], "note_on_the_runs": "A run of rough relaxations has up to four, with the time of all and the steps of the longest.", "run_times": ["rough r²SCAN relaxations of a search, in our DFT code, 5 runs (180 atoms): 697 to 1,796 s each on 4 vCPUs (AMD EPYC, AMD EPYC 9755, Intel Xeon).", "rough r²SCAN bands, with their saddles and descents, in our DFT code, 14 runs (180 atoms): 513 to 10,106 s each on 4 vCPUs (AMD EPYC, AMD EPYC 9755, Intel Xeon).", "r²SCAN saddle search and single point, in our DFT code (180 atoms): 795 s on 8 vCPUs (Intel Xeon).", "single points in HSE06, DD-PBE0, HISS, with the search for lower states, in our DFT code, 2 runs (180 atoms): 1,181 to 1,691 s each on 16 vCPUs (Intel Xeon).", "HSE06 saddle search and single point, in our DFT code (180 atoms): 1,188 s on 16 vCPUs (AMD EPYC).", "r²SCAN relaxation and single point, in our DFT code (180 atoms): 395 s on 8 vCPUs (Intel Xeon).", "HSE06 relaxation and single point, in our DFT code (180 atoms): 718 s on 16 vCPUs (Intel Xeon).", "the whole cell's rough r²SCAN force constants, by finite differences, in our DFT code, 2 runs (180 atoms): 17,323 to 24,295 s each on 4 vCPUs (AMD EPYC, Intel Xeon)."]}